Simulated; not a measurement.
{"material": "Fm-3m Tl₂PtCl₆(100) on P2₁/c Ag₂SiS₃(001)", "family": "junctions of semiconductors and insulators", "design": {"substrate": "Ag2SiS3", "film": "Tl2PtCl6", "fit": 1}, "method": "One abrupt interface between two stoichiometric slabs in vacuum, at 0 K, with the film strained to the substrate. Indices are on the axes of each space group's standard setting. Each crystal was relaxed beforehand in r²SCAN+rVV10 in VASP. The learned potential PET-MAD ranked its faces and endings, and with D3 chose the arrangement, and but for magnetic metals and some other magnets set the film's thinning and inner displacements and each slab's far face, which DFT holds as they are. r²SCAN+rVV10 in our DFT code (PAW, 480 eV, dipole correction) relaxed up to 6 Å on each side of the interface, and the same atoms of each slab alone, for up to three pairs of endings. The values are those of the pair with the highest work of separation less the cost of its two cuts, which is the potential's less what the bare slabs gain in DFT. Band edges are those of the unstrained bulk crystals in HSE06, plus any spin–orbit shift from r²SCAN in VASP, lined up by the atoms' potentials in each slab's middle, and followed to the interface along any field there.", "check_against_measurements": {"summary": "The valence offsets were compared with published measurements on 103 pairs, whatever face was measured, and the conduction offsets on 40, many of them derived from measured gaps. They were 0.91 and 0.93 eV off (root mean square). Half of the valence offsets were within 0.38 eV, but 19 missed by over 1 eV, and the worst by 3.9 eV. Sorted afterwards, those with a face that is said to be made neutral by a partly filled plane, or with a warning of a field, did no better than predicting no change, and those with a gap of over 6 eV were about 1.2 eV off. The work and the dipole are unchecked. About a fifth of the library was added after this comparison: most of its magnets, ordered alloys and semimetals, every crystal of over 24 atoms, and those with Pr, Nd or a noble gas.", "properties": {"valence offset": {"bar": "missed, with a mean error in a change of 0.92 eV, against a bar of 0.35 and 1.76 for predicting no change", "least_change_taken_as_resolved": "0.95 eV"}, "conduction offset": {"bar": "missed, with a mean error in a change of 0.70 eV, against a bar of 0.35 and 1.42 for predicting no change", "least_change_taken_as_resolved": "0.95 eV"}}}, "known_limit": "Our DFT code often warns that a k-mesh, which is shifted off Γ, lacks the crystal's symmetry. For 107 bulk crystals with that warning, the HSE06 gaps were within 0.1 eV of VASP's. Its effect on the slabs is untested.", "warnings": ["Nothing tests how far the two crystals would react in time, or whether this interface could be grown. Other faces, endings or oxygen contents can give very different values."], "caution": "Some of these results are doubtful; see the notes after them.", "substrate": {"formula": "Ag2SiS3", "space_group": "P2_1/c", "lattice_lengths_A": [6.587, 6.612, 13.043], "face": "(001)", "cells_in_the_ending": 1, "outer_planes_before_relaxing": "Ag, S₂ at 1.1 Å, Ag at 1.6 Å, Si₂S at 2.8 Å (the cut goes through a plane of Ag₂, and leaves it partly filled, with Ag)", "on_the_relaxed_bare_face": "each element's outermost atom lies at a depth of 0.0 Å for Ag, 0.2 Å for S and 2.0 Å for Si", "hse06_gap_eV": 2.51, "r2scan_rvv10_gap_without_spin_orbit_coupling_eV": 1.82, "spin_orbit_coupling_included": true, "bare_ionisation_energy_eV": 6.14, "bare_electron_affinity_eV": 3.63}, "film": {"formula": "Tl2PtCl6", "space_group": "Fm-3m", "lattice_lengths_A": [9.698, 9.698, 9.698], "face": "(100)", "cells_in_the_ending": 1, "outer_planes_before_relaxing": "TlCl, PtCl₄ at 2.4 Å (the cut goes through a plane of Tl₂Cl₂, and leaves it partly filled, with TlCl)", "on_the_relaxed_bare_face": "each element's outermost atom lies at a depth of 0.0 Å for Cl, 0.3 Å for Tl and 2.3 Å for Pt", "note": "The lattice lengths are the unstrained crystal's, and the bare levels the strained film's.", "hse06_gap_eV": 2.56, "r2scan_rvv10_gap_without_spin_orbit_coupling_eV": 1.67, "spin_orbit_coupling_included": true, "bare_ionisation_energy_eV": 6.83, "bare_electron_affinity_eV": 4.27}, "fit": "1 cell of Tl₂PtCl₆(100) on 1 of Ag₂SiS₃(001), with [01-1] along [100], in 43.6 Å² and 84 atoms; the film is strained by −3.6% and −3.9% in the plane and +4.0% along its normal", "values": {"valence_offset_eV": -1.19, "conduction_offset_eV": -1.14, "work_of_separation_J_per_m2": 0.42, "shortest_distance_across_A": 2.74, "interface_dipole_eV": -0.5, "alignment": "staggered (type II), with the lower conduction edge in Tl₂PtCl₆ and the higher valence edge in Ag₂SiS₃"}, "standard_errors": {}, "definitions": {"valence_offset_eV": "The film's valence edge less the substrate's.", "conduction_offset_eV": "The film's conduction edge less the substrate's.", "work_of_separation_J_per_m2": "The energy to part the interface into two relaxed slabs, with the film still strained.", "shortest_distance_across_A": "The shortest distance between an atom of the substrate and one of the film.", "interface_dipole_eV": "How far joining raises the film's levels against the substrate's, from where a common vacuum level puts them."}, "search": ["the learned potential PET-MAD, with D3's dispersion, relaxed 32 placings of 2 pairs of endings, and has a work of separation of 0.43 J/m² for this one", "Ag₂SiS₃ ends, before relaxing and in one cell of its face, in Ag, S₂ at 1.1 Å, Ag at 1.6 Å, Si₂S at 2.8 Å (the cut goes through a plane of Ag₂, and leaves it partly filled, with Ag)", "Tl₂PtCl₆ ends, before relaxing and in one cell of its face, in TlCl, PtCl₄ at 2.4 Å (the cut goes through a plane of Tl₂Cl₂, and leaves it partly filled, with TlCl)"], "other_endings": ["in the same DFT with Ag₂SiS₃ ending in Ag, S₂ at 1.2 Å, Ag at 1.7 Å, Si₂S at 2.8 Å (the cut goes through a plane of Ag₂, and leaves it partly filled, with Ag), which ranks 0.16 J/m² behind: valence offset −0.94 eV, conduction offset −0.89 eV, dipole −0.24 eV and work of separation 0.25 J/m², with a bare ionisation energy of 6.12 eV for Ag₂SiS₃ and Cl–Ag nearest across (its joined cell's furthest atom, of Ag, moved 0.62 Å)"], "bonding": "shortest distance across 2.74 Å (Cl–Ag, the film's atom first); contacts within 1.17 times their covalent radii and 0.7 Å of both atoms' shortest: Cl–Ag 4.6 per nm² at 2.74–2.85 Å, Tl–Ag 2.3 per nm² at 3.34 Å", "structure": {"cell_A": [[6.587, 0.0, 0.0], [0.0, 6.612, 0.0], [0.0, 0.0, 56.0]], "symbols": "Ag S S Ag S Si Si S Ag S S Ag Ag S S Ag S Si Si S Ag S S Ag Ag S S Ag S Si Si S Ag S S Ag Ag S S Ag S Si Si S Ag S S Ag Tl Cl Pt Cl Cl Cl Cl Cl Tl Tl Cl Pt Cl Cl Cl Cl Cl Tl Tl Cl Pt Cl Cl Cl Cl Cl Tl Tl Cl Pt Cl Cl Cl Cl Cl Tl", "substrate_atoms": 48, "positions_from_the_learned_potential_A": [[4.3, 3.22, 6.58], [6.16, 1.69, 6.74], [2.57, 4.85, 6.71], [0.42, 3.92, 7.58], [3.1, 1.19, 8.37], [5.28, 1.07, 8.54], [3.23, 5.64, 8.53], [5.39, 5.54, 8.8], [1.72, 2.58, 9.95], [5.9, 2.01, 10.31], [2.27, 5.0, 10.29], [4.2, 3.53, 11.44], [0.81, 0.22, 11.48], [2.74, 1.68, 12.57], [5.68, 5.32, 12.62], [3.27, 5.88, 13.1], [6.18, 2.18, 14.06], [1.76, 2.28, 14.32], [6.29, 4.33, 14.36], [1.87, 4.44, 14.62], [4.78, 0.73, 15.58], [2.37, 1.29, 16.06], [5.31, 4.94, 16.11], [0.66, 6.39, 17.21], [3.86, 3.08, 17.24], [5.79, 1.63, 18.34], [2.14, 4.6, 18.39], [6.32, 4.04, 18.87], [2.65, 1.13, 19.83], [4.81, 1.03, 20.09], [2.76, 5.59, 20.12], [4.92, 5.48, 20.38], [1.24, 2.57, 21.34], [5.42, 2.01, 21.82], [1.77, 4.98, 21.88], [3.71, 3.53, 22.97], [0.32, 0.22, 23.0], [2.22, 1.68, 24.13], [5.21, 5.31, 24.12], [2.85, 5.93, 24.68], [5.67, 2.24, 25.6], [1.23, 2.29, 25.88], [5.81, 4.39, 25.9], [1.4, 4.45, 26.11], [4.2, 0.73, 27.01], [1.87, 1.36, 27.64], [4.89, 5.03, 27.66], [0.07, 6.55, 28.57], [5.41, 4.81, 49.18], [2.11, 4.81, 49.42], [2.11, 4.81, 47.09], [3.76, 3.17, 47.07], [0.47, 6.45, 47.07], [0.48, 3.17, 47.07], [3.75, 6.46, 47.07], [2.11, 4.81, 44.75], [2.12, 1.51, 44.54], [5.41, 4.81, 44.51], [5.41, 1.5, 44.31], [5.41, 1.5, 41.97], [0.53, 6.54, 41.97], [3.71, 3.08, 41.97], [3.84, 6.41, 41.97], [0.39, 3.22, 41.97], [5.41, 1.5, 39.64], [5.41, 4.81, 39.45], [2.12, 1.5, 39.45], [2.12, 4.81, 39.26], [2.12, 4.81, 36.93], [3.82, 3.23, 36.92], [0.41, 6.38, 36.93], [0.55, 3.1, 36.93], [3.68, 6.52, 36.93], [2.13, 4.83, 34.58], [2.04, 1.48, 34.4], [5.47, 4.68, 34.48], [5.23, 1.23, 33.93], [5.17, 1.64, 31.62], [6.47, 6.34, 31.24], [3.85, 3.52, 32.0], [3.24, 0.37, 31.35], [0.51, 2.95, 31.92], [5.17, 2.22, 29.36], [2.16, 4.02, 29.47]], "relaxed_positions_A": [[4.3, 3.22, 6.58], [6.16, 1.69, 6.74], [2.57, 4.85, 6.71], [0.42, 3.92, 7.58], [3.1, 1.19, 8.37], [5.28, 1.07, 8.54], [3.23, 5.64, 8.53], [5.39, 5.54, 8.8], [1.72, 2.58, 9.95], [5.9, 2.01, 10.31], [2.27, 5.0, 10.29], [4.2, 3.53, 11.44], [0.81, 0.22, 11.48], [2.74, 1.68, 12.57], [5.68, 5.32, 12.62], [3.27, 5.88, 13.1], [6.18, 2.18, 14.06], [1.76, 2.28, 14.32], [6.29, 4.33, 14.36], [1.87, 4.44, 14.62], [4.78, 0.73, 15.58], [2.37, 1.29, 16.06], [5.31, 4.94, 16.11], [0.66, 6.39, 17.21], [3.86, 3.08, 17.24], [5.79, 1.63, 18.34], [2.14, 4.6, 18.39], [6.32, 4.04, 18.87], [2.65, 1.13, 19.83], [4.81, 1.03, 20.09], [2.76, 5.59, 20.12], [4.92, 5.48, 20.38], [1.24, 2.57, 21.34], [5.42, 2.01, 21.82], [1.77, 4.98, 21.88], [3.71, 3.53, 22.97], [0.32, 0.22, 23.0], [2.23, 1.68, 24.15], [5.2, 5.32, 24.13], [2.8, 5.89, 24.61], [5.68, 2.23, 25.62], [1.24, 2.29, 25.9], [5.8, 4.39, 25.91], [1.39, 4.46, 26.12], [4.18, 0.71, 26.99], [1.89, 1.4, 27.69], [4.88, 5.01, 27.68], [0.1, 6.52, 28.52], [5.4, 4.82, 49.09], [2.1, 4.82, 49.34], [2.1, 4.82, 47.0], [3.75, 3.18, 46.98], [0.46, 6.46, 46.98], [0.46, 3.17, 46.98], [3.73, 6.47, 46.98], [2.1, 4.82, 44.66], [2.1, 1.51, 44.45], [5.4, 4.82, 44.42], [5.4, 1.51, 44.22], [5.4, 1.51, 41.88], [0.51, 6.55, 41.88], [3.69, 3.08, 41.88], [3.83, 6.42, 41.88], [0.37, 3.22, 41.88], [5.4, 1.51, 39.55], [5.39, 4.82, 39.36], [2.1, 1.51, 39.36], [2.1, 4.81, 39.17], [2.1, 4.81, 36.84], [3.81, 3.24, 36.84], [0.4, 6.39, 36.84], [0.53, 3.11, 36.84], [3.67, 6.53, 36.84], [2.12, 4.83, 34.51], [2.04, 1.49, 34.29], [5.46, 4.69, 34.4], [5.25, 1.23, 33.94], [5.18, 1.62, 31.63], [6.47, 6.33, 31.25], [3.86, 3.5, 31.99], [3.24, 0.35, 31.39], [0.5, 2.94, 31.87], [5.14, 2.14, 29.37], [2.18, 4.06, 29.42]], "largest_force_eV_per_A": 0.022}, "notes_on_the_results": {"warnings": ["Ag₂SiS₃'s bare levels, and so the dipole, are those of its partly filled plane, and may be far from a real surface's. So may the line-up, where the crystals hardly bond.", "Tl₂PtCl₆'s bare levels, and so the dipole, are those of its partly filled plane, and may be far from a real surface's. So may the line-up, where the crystals hardly bond.", "The joined cell has rearranged, moving an atom of Tl in Tl₂PtCl₆ by 2.6 Å, and another search could end elsewhere."]}, "run_times": ["structure search with the learned potential PET-MAD and D3 (84 atoms): 170 s on 16 vCPUs (AMD EPYC).", "r²SCAN+rVV10 potentials and edges of a bulk crystal in our DFT code, 2 runs (9 to 24 atoms): 7 to 13 s each on 16 vCPUs (AMD EPYC).", "HSE06 band edges of a bulk crystal in our DFT code (24 atoms): 30 s on 60 vCPUs (AMD EPYC).", "HSE06 band edges of a bulk crystal in our DFT code (9 atoms): 12 s on 16 vCPUs (AMD EPYC).", "r²SCAN+rVV10 relaxation of a slab in our DFT code, 5 runs (36 to 84 atoms): 40 to 458 s each on 16 vCPUs (AMD EPYC, Intel Xeon).", "r²SCAN+rVV10 single point of a slab in our DFT code, 5 runs (36 to 84 atoms): 18 to 158 s each on 16 vCPUs (AMD EPYC, Intel Xeon)."]}